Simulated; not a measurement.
{"series": "Adsorption of MeOH on amorphous HfO₂", "what_changes": "how the surface is ended", "about": "These values are gathered from the members' own records, and the series may have further members that aren't given here. A pair of members is compared in the methods that have both. The methods disagree on it if two put it in opposite orders, each by more than any stated margin, and it's otherwise too close to tell if one is within that margin. Signs are counted likewise. A percentage is null where the mean size is within the margin. Agreement between methods doesn't show that they're right.", "quantities": [{"quantity": "adsorption energy, in eV", "methods_and_checks": ["Plane-wave PAW DFT, with one adsorbate in a periodic slab's cell. A learned potential proposed the poses, r²SCAN+rVV10 relaxed the best, and the other functionals took its lowest structure, which they relaxed again on metals and left as it was elsewhere, so another form may be lower in them. Each value is for the lowest structure found in which the adsorbate stays whole, counted from the clean slab and the free adsorbate, and is negative for binding. A member that reacted in every start, or in effect in its lowest structure, is missing. Reactions weren't searched for and no barrier was calculated, so a member with no remark on a lower product may be only metastable too. Members can also differ in their cell, as each one's coverage shows, and unlike surfaces in their slab's thickness and in how fully they're ended."], "members": [{"member": "bare amorphous HfO₂", "note": "0.8 per nm²; O bonded to the surface's Hf at 2.20 Å, hydrogen-bonded; the search also met a lower product of a reaction, at -2.34 eV in r²SCAN+rVV10; its class is unchecked against measurements", "r²SCAN+rVV10": -1.83, "rev-vdW-DF2": -1.66, "RPBE-D3": -1.48, "HSE06-D3": -1.77, "ωB97M-V": -1.85}, {"member": "amorphous HfO₂ with 6.7 F per nm²", "note": "0.8 per nm²; O bonded to the surface's Hf at 2.21 Å, hydrogen-bonded, with 1 Hf–F bond of the slab opened, reaching below the outermost atoms; counted from a metastable form of the clean slab; its class is unchecked against measurements", "r²SCAN+rVV10": -1.52, "rev-vdW-DF2": -1.33, "RPBE-D3": -1.21, "HSE06-D3": -1.46, "ωB97M-V": -1.46}, {"member": "amorphous HfO₂ with 6.7 OH per nm²", "note": "0.8 per nm²; O bonded to the surface's Hf at 2.29 Å, hydrogen-bonded, reaching below the outermost atoms; its class is unchecked against measurements", "r²SCAN+rVV10": -1.14, "rev-vdW-DF2": -0.99, "RPBE-D3": -0.86, "HSE06-D3": -1.05, "ωB97M-V": -1.11}], "agreement": {"margin": 0.05, "all methods": {"on_each_member's_sign": {"agree": 3, "disagree": 0}, "on_each_pair's_order": {"agree": 3, "disagree": 0}}, "rev-vdW-DF2 against r²SCAN+rVV10": {"on_each_member's_sign": {"agree": 3, "disagree": 0}, "on_each_pair's_order": {"agree": 3, "disagree": 0}, "mean_difference": 0.17, "mean_absolute_difference_as_percent_of_the_mean_size": 11.4, "mean_absolute_difference_in_changes_between_members_as_percent_of_their_mean_size": 5.8}, "RPBE-D3 against r²SCAN+rVV10": {"on_each_member's_sign": {"agree": 3, "disagree": 0}, "on_each_pair's_order": {"agree": 3, "disagree": 0}, "mean_difference": 0.313, "mean_absolute_difference_as_percent_of_the_mean_size": 20.9, "mean_absolute_difference_in_changes_between_members_as_percent_of_their_mean_size": 10.1}, "HSE06-D3 against r²SCAN+rVV10": {"on_each_member's_sign": {"agree": 3, "disagree": 0}, "on_each_pair's_order": {"agree": 3, "disagree": 0}, "mean_difference": 0.07, "mean_absolute_difference_as_percent_of_the_mean_size": 4.7, "mean_absolute_difference_in_changes_between_members_as_percent_of_their_mean_size": 4.3}, "ωB97M-V against r²SCAN+rVV10": {"on_each_member's_sign": {"agree": 3, "disagree": 0}, "on_each_pair's_order": {"agree": 3, "disagree": 0}, "mean_difference": 0.0233, "mean_absolute_difference_as_percent_of_the_mean_size": 2.4, "mean_absolute_difference_in_changes_between_members_as_percent_of_their_mean_size": 11.6}}}]}